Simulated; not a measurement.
{"reaction": "Mo(N(CH3)2)4 + cyclo[CH2SiH2CH2SiH2] → Mo(CH2SiH2CH2SiH2N(CH3)2)(N(CH3)2)3", "site": "cyclo[CH2SiH2CH2SiH2] stands for a carbosilane ring of two Si. The surface is a low-k SiOCH.", "what": "Exchange, which opens the ring. It breaks Mo–N and Si–C, and makes Mo–C and Si–N.", "about": "In area-selective deposition, unwanted growth often starts at a few sites or flaws of the surface that should stay bare. This is one first reaction at such a site, of a precursor, a fragment of one, an inhibitor, a co-reactant or a by-product. The second reactant is a small molecule that stands for one site of a surface, and its other groups only cap the bonds that would go on into the solid. It's free in the gas, so it lacks the solid's stiffness, crowding and neighbouring sites, and a cap that bends round and binds can set a value or a trend. Each molecule is taken as a monomer, though some dimerise, as many of Al's do. The entropies and rates are those of two free molecules, so they don't give a chance of sticking to a surface. The reaction was listed by rule, so the same pair may react faster in another way, and its molecules may never have been made. A complex may be held by a cap, and needn't be the lowest. Formulas show which atoms were joined at the start, and no multiple bonds.", "method": {"program": "PySCF 2.15.1, in Gaussian basis sets with density fitting. Elements beyond Kr have scalar-relativistic core potentials, and lighter ones no relativity.", "search": "The learned potential OrbMol-v2 searched each molecule's shapes, conformers and spins. It sought the path from random guesses with the bonds half made, and by drawing the free molecules together, and followed each saddle down on both sides. Isomers of one complex are taken to interconvert freely.", "structures": "The lowest few forms of each molecule and the lowest path's saddles were relaxed in ωB97X-D3(BJ), in def2-TZVP with def2-SVP on C and H. So were that path's intermediates, and the reactants' complex and the deepest one where the potential binds them by over 34 kJ/mol, in one whole spin. That functional also gave the harmonic vibrations (by finite differences), the dipoles, the Mayer bond orders and the Hirshfeld charges, whose free atoms are spherical, spin-restricted Hartree–Fock ones.", "energies": "Single points on those structures in def2-TZVPD, with no counterpoise correction. ωB97M-V is the main method, and each molecule has the spin that is lowest in it. Open shells are unrestricted, and so is a singlet saddle, pair's complex or molecule with a partly filled d shell, where ωB97X-D3(BJ) finds that lower. Those states were tested for stability only in that functional, from which the others start. The d⁰ molecules of Cr, Ru and Os were tested too, unless a doubt says otherwise, but are taken as open shells only where all four functionals prefer that by 8 kJ/mol or more, since exact exchange favours it. Other singlet molecules are restricted and untested. r²SCAN has no exact exchange, and usually puts barriers too low. Spin–orbit coupling is left out, but for the levels of free O, OH and halogen atoms, which are from separate first-order PBE0 runs in our DFT code.", "thermal_terms": "Ideal gases at 1 bar, of rigid rotors with unscaled harmonic vibrations, each in one conformer. The entropy of modes under about 100 cm⁻¹ is damped by Grimme's formula. All the methods share these terms.", "rates": "Transition-state theory from the free reactants over each saddle, with Eckart's tunnelling. That is in series with their meeting, as hard spheres 5 Å across, and with the products' parting, by detailed balance with such a meeting (or for a single product, with its falling apart at kT/h). They're forward rates, in the limit of high pressure, with any complex in a steady state. An error of 10 kJ/mol changes one eightfold at 300 °C. The shared entropies' error can be tenfold too, and isn't in the spread."}, "known_errors": ["Against measurements on small molecules, ωB97M-V missed three of our five marks. Its reaction enthalpies are off by 7 kJ/mol on average (8%) in 27 cases with no transition metal, which passed, and by 20 (24%) in 14 with one, which missed. Its 16 rates of abstraction are off threefold on average, which passed. Its 12 other rates are off twentyfold, and their changes between like cases by 106%, which missed. The worst are its only two of transition metals: Ti(NMe2)4 with NH3 is ten million times too slow, for no known reason, and Fe(CO)4 with H2, which changes spin, 20,000 times too fast. Its 20 activation energies are off by 7 kJ/mol (42%), which missed. In that order CCSD(T), which lacks that Ti case, is off by 6%, 16%, elevenfold, eightfold and 21%. Four more cases have no calculated rate. Nearly all the rates are of silanes and germanes, and none is of Mo, W, Ru, Rh or Ir, nor of an exchange between centres, a silylation, an addition to an oxo or a transfer of O.", "In 47 random cases with a rate, most of them small, a separate search from other random starts gave one over ten times higher in 1 (2%), by 300,000 times, and over ten times lower in 2.", "DFT refines only the potential's lowest saddle for a stage, unless that fails. ", "No site's model was checked against a measurement on a surface. So a small difference between two sites may be chance."], "molecules": {"Mo(N(CH3)2)4": {"spin": "singlet", "reacting_bonds": ["Mo–N 1.93 Å, order 0.96"], "charges_e": ["Mo +0.64"], "dipole_D": 0.0, "symmetry_number": 4}, "cyclo[CH2SiH2CH2SiH2]": {"spin": "singlet", "reacting_bonds": ["Si–C 1.89 Å, order 1.03"], "charges_e": ["Si +0.34"], "dipole_D": 0.4, "symmetry_number": 2}, "Mo(CH2SiH2CH2SiH2N(CH3)2)(N(CH3)2)3": {"spin": "singlet", "other_spins_over_it_kJ_mol": {"triplet": {"ωB97M-V": 12.0, "PW6B95-D3(BJ)": 13.2, "PBE0-D3(BJ)": 6.9, "r²SCAN-D4": 0.4}}, "reacting_bonds": ["Mo–C 2.12 Å, order 0.98", "Si–N 1.73 Å, order 1.06"], "charges_e": ["Mo +0.62", "Si +0.35"], "dipole_D": 3.0, "symmetry_number": 1}}, "the_parted_bond_in_the_product": "Mo–N 5.29 Å, order 0.00", "reaction_enthalpy_at_298_K_kJ_mol": {"ωB97M-V": -64.0, "PW6B95-D3(BJ)": -58.3, "PBE0-D3(BJ)": -61.8, "r²SCAN-D4": -56.4, "range": "7.6 kJ/mol, 13% of their mean size", "signs": "agree"}, "of_which_zero_point_kJ_mol": 6.5, "reaction_entropy_at_298_K_J_mol_K": -152.6, "ωB97M-V_reaction_free_energy_at_1_bar_kJ_mol": {"100 °C": -6.1, "200 °C": 10.5, "300 °C": 27.1, "400 °C": 43.7}, "paths": [{"whole_spin": "singlet", "tries": 200, "path": "The lowest found. A lower one may exist.", "stages": [{"saddle_between": "the reactants' complex and the product, by descents on the potential, whose saddle is like this one", "imaginary_mode_cm-1": "162i", "enthalpy_over_the_free_reactants_at_298_K_kJ_mol": {"ωB97M-V": 47.5, "PW6B95-D3(BJ)": 36.8, "PBE0-D3(BJ)": 54.6, "r²SCAN-D4": 50.6, "range": "17.8 kJ/mol, 38% of their mean size", "signs": "agree"}, "of_which_zero_point_kJ_mol": 14.8, "entropy_at_298_K_J_mol_K": -221.8, "parting": ["Mo–N 2.25 Å, order 0.32", "Si–C 2.07 Å, order 0.73"], "forming": ["Mo–C 2.57 Å, order 0.27", "Si–N 1.91 Å, order 0.69"], "other_bonds_between_the_two": ["Mo–Si 2.64 Å, order 0.33", "Mo–H 2.05 Å, order 0.26"], "charge_on_the_first_reactants_atoms_e": 0.18, "structure_Å": "Mo 0.00 0.00 0.00; C 1.44 -1.29 2.25; H 1.03 -1.64 3.22; H 2.36 -1.88 2.06; H 1.72 -0.23 2.35; N 0.48 -1.46 1.17; C 0.09 -2.85 1.05; H -0.42 -3.21 1.96; H 0.96 -3.50 0.88; H -0.61 -2.98 0.21; C 2.79 -0.74 -0.86; H 3.05 -0.82 -1.93; H 2.41 -1.72 -0.53; H 3.74 -0.55 -0.31; N 1.83 0.31 -0.60; C 2.39 1.61 -0.93; H 1.66 2.41 -0.77; H 3.28 1.83 -0.30; H 2.71 1.65 -1.99; C -3.09 0.71 0.16; H -4.07 0.72 -0.34; H -3.24 0.43 1.22; H -2.68 1.72 0.13; N -2.18 -0.24 -0.49; C -2.82 -1.55 -0.49; H -2.20 -2.30 -0.99; H -3.80 -1.52 -1.00; H -2.99 -1.90 0.55; C -0.32 2.71 1.29; H 0.39 3.12 2.04; H -1.30 3.18 1.46; H 0.03 3.00 0.29; N -0.40 1.26 1.40; C -0.94 0.89 2.70; H -1.92 1.36 2.88; H -0.26 1.22 3.51; H -1.06 -0.20 2.78; C -0.30 -1.21 -2.24; H 0.29 -1.77 -1.50; H -1.03 -1.95 -2.61; Si -1.49 0.48 -2.12; H -2.77 1.30 -2.25; H -0.54 1.45 -1.35; C -0.95 0.66 -3.97; H -0.84 1.70 -4.30; H -1.73 0.18 -4.58; Si 0.50 -0.46 -3.75; H 1.76 0.27 -3.47; H 0.78 -1.43 -4.85"}]}], "rates": {"°C": [100, 200, 300, 400], "log10_rate_constant_cm3_per_molecule_and_s": {"ωB97M-V": [-24.5, -22.8, -21.6, -20.8], "PW6B95-D3(BJ)": [-23.0, -21.6, -20.7, -19.9], "PBE0-D3(BJ)": [-25.5, -23.6, -22.3, -21.3], "r²SCAN-D4": [-25.0, -23.1, -21.9, -21.0], "range": [2.5, 2.0, 1.6, 1.4]}, "ωB97M-V_log10_chance_per_collision": [-15.0, -13.3, -12.2, -11.3], "ωB97M-V_limited_at_300_°C_by": "a saddle", "ωB97M-V_tunnelling_factor_at_the_highest_saddle": [1.0, 1.0, 1.0, 1.0]}, "doubts": ["Some of these results are doubtful; see the notes after them."], "notes_on_the_results": {"doubts": ["The highest saddle is also held by another of the model's groups (Mo–H 2.05 Å, order 0.26). Unless that is a neighbouring group of the site itself, a surface may not offer it, so the saddle may lie too low."]}, "run_times": ["search over shapes, conformers and spins, with the learned potential OrbMol-v2, 2 runs (37 to 49 atoms): 236 to 449 s each on 16 vCPUs (AMD EPYC, Intel Xeon).", "ωB97X-D3(BJ) relaxations and vibrations, and single points in four functionals, in PySCF (37 atoms): 9,004 s on 16 vCPUs (AMD EPYC).", "search over shapes, conformers and spins, with the learned potential OrbMol-v2 (12 atoms): 24 s on 4 vCPUs (AMD EPYC).", "ωB97X-D3(BJ) relaxations and vibrations, and single points in four functionals, in PySCF (12 atoms): 348 s on 4 vCPUs (AMD EPYC).", "ωB97X-D3(BJ) relaxations and vibrations, and single points in four functionals, in PySCF (49 atoms): 25,898 s on 32 vCPUs (AMD EPYC).", "search for a reaction's path, with the learned potential OrbMol-v2 (49 atoms): 4,618 s on 16 vCPUs (Intel Xeon).", "ωB97X-D3(BJ) saddle search and vibrations, and single points in four functionals, in PySCF (49 atoms): 14,790 s on 32 vCPUs (AMD EPYC).", "search for a reaction's path, with the learned potential OrbMol-v2 (49 atoms): 2,277 s on 32 vCPUs (Intel Xeon)."]}